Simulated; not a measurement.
{"formula": "SrHf4(PO4)6", "space_group": "R-3", "property": "Bader charges", "method": {"name": "r²SCAN, with Bader's analysis of the density", "program": "our DFT code", "known_error": "In our tests on over 100 crystals, our DFT code's and VASP's mean charges of an element differed by 0.01 e in the median, and by about 0.3 e at most, in perchlorates, where our DFT code's match a calculation with all the electrons."}, "notes": ["A Bader charge is not an oxidation state: in a salt it's usually smaller, and in an alloy it also counts how the atoms share the space.", "Our own script averages the atoms' charges, and gives any maximum of the density on a bond between two like atoms of a non-metal or metalloid to those atoms.", "The values leave out spin–orbit coupling.", "The remaining notes are on the crystal's structure and ground state.", "The gap in r²SCAN is typically 20 to 30% too narrow, by our tests."], "structure": {"cell": {"a": 8.682, "c": 23.375}, "sites": [["Sr", "3a", 0, 0, 0], ["Hf", "6c", 0, 0, 0.1493], ["Hf", "6c", 0, 0, 0.355], ["P", "18f", 0.007, 0.2901, 0.748], ["O", "18f", 0.0045, 0.1833, 0.0886], ["O", "18f", 0.0059, 0.8095, 0.1966], ["O", "18f", 0.0584, 0.2193, 0.4024], ["O", "18f", 0.0669, 0.219, 0.6979]], "relaxed_in": "r²SCAN", "starting_structure": "a guess, made by putting other elements into another crystal's structure, and relaxing or resizing it with learned potentials"}, "values": {"mean_charges_e": {"Sr": 1.73, "Hf": 2.86, "P": 3.92, "O": -1.53}, "mean_basin_volumes_Å3": {"Sr": 19.1, "Hf": 9.9, "P": 2.7, "O": 16.8}}, "ground_state": {"method": "r²SCAN", "program": "our DFT code", "energy_above_hull_meV_per_atom": 0, "magnetic_order": "none"}, "notes_on_the_results": {"notes": ["The basins leave out 6% of the cell, where the density is under 0.001 electrons per bohr³."]}, "run_times": {"this_property": ["Our DFT code, r²SCAN single point with Bader charges (35 atoms, 98 k-points): 21 s on 16 vCPUs (AMD EPYC)."]}}